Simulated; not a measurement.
{"material": "P-1 HfZrO₄(001) [baddeleyite (001)] on Pnma Sr₂Sn(100)", "family": "junctions of semiconductors and insulators", "design": {"substrate": "Sr2Sn", "film": "HfZrO4", "fit": 1}, "method": "One abrupt interface between two stoichiometric slabs in vacuum, at 0 K, with the film strained to the substrate. Indices are on the axes of each space group's standard setting. Each crystal was relaxed beforehand in r²SCAN+rVV10 in VASP. The learned potential PET-MAD ranked its faces and endings, and with D3 chose the arrangement, and but for magnetic metals and some other magnets set the film's thinning and inner displacements and each slab's far face, which DFT holds as they are. r²SCAN+rVV10 in our DFT code (PAW, 480 eV, dipole correction) relaxed up to 6 Å on each side of the interface, and the same atoms of each slab alone, for up to three pairs of endings. The values are those of the pair with the highest work of separation less the cost of its two cuts, which is the potential's less what the bare slabs gain in DFT. Band edges are those of the unstrained bulk crystals in HSE06, plus any spin–orbit shift from r²SCAN in VASP, lined up by the atoms' potentials in each slab's middle, and followed to the interface along any field there.", "check_against_measurements": {"summary": "The valence offsets were compared with published measurements on 103 pairs, whatever face was measured, and the conduction offsets on 40, many of them derived from measured gaps. They were 0.91 and 0.93 eV off (root mean square). Half of the valence offsets were within 0.38 eV, but 19 missed by over 1 eV, and the worst by 3.9 eV. Sorted afterwards, those with a face that is said to be made neutral by a partly filled plane, or with a warning of a field, did no better than predicting no change, and those with a gap of over 6 eV were about 1.2 eV off. The work and the dipole are unchecked. About a fifth of the library was added after this comparison: most of its magnets, ordered alloys and semimetals, every crystal of over 24 atoms, and those with Pr, Nd or a noble gas.", "properties": {"valence offset": {"bar": "missed, with a mean error in a change of 0.92 eV, against a bar of 0.35 and 1.76 for predicting no change", "least_change_taken_as_resolved": "0.95 eV"}, "conduction offset": {"bar": "missed, with a mean error in a change of 0.70 eV, against a bar of 0.35 and 1.42 for predicting no change", "least_change_taken_as_resolved": "0.95 eV"}}}, "warnings": ["HfZrO₄ is a small ordered cell, which stands for a crystal whose mixed atoms are usually disordered. Its gap and band edges may differ from a random one's by a few tenths of an eV.", "Nothing tests how far the two crystals would react in time, or whether this interface could be grown. Other faces, endings or oxygen contents can give very different values."], "caution": "Some of these results are doubtful; see the notes after them.", "substrate": {"formula": "Sr2Sn", "space_group": "Pnma", "lattice_lengths_A": [8.388, 5.35, 10.078], "face": "(100)", "cells_in_the_ending": 1, "outer_planes_before_relaxing": "Sr, Sr at 1.1 Å, Sn₂ at 1.9 Å, Sr at 2.7 Å", "on_the_relaxed_bare_face": "each element's outermost atom lies at a depth of 0.0 Å for Sr and 1.3 Å for Sn", "hse06_gap_eV": 0.53, "r2scan_rvv10_gap_without_spin_orbit_coupling_eV": 0.47, "spin_orbit_coupling_included": true, "bare_ionisation_energy_eV": 2.36, "bare_electron_affinity_eV": 1.83}, "film": {"formula": "HfZrO4", "space_group": "P-1", "lattice_lengths_A": [5.118, 5.194, 5.295], "face": "(001)", "cells_in_the_ending": 1, "outer_planes_before_relaxing": "O, ZrO at 0.8 Å, HfO at 1.6 Å, O₂ at 2.5 Å (the cut goes through a plane of O₂, and leaves it partly filled, with O)", "on_the_relaxed_bare_face": "each element's outermost atom lies at a depth of 0.0 Å for O, 0.9 Å for Zr and 1.2 Å for Hf", "note": "The lattice lengths are the unstrained crystal's, and the bare levels the strained film's.", "hse06_gap_eV": 5.37, "r2scan_rvv10_gap_without_spin_orbit_coupling_eV": 4.29, "spin_orbit_coupling_included": true, "bare_ionisation_energy_eV": 8.2, "bare_electron_affinity_eV": 2.84}, "fit": "2 cells of HfZrO₄(001) on 1 of Sr₂Sn(100), with [010] along [010], in 53.9 Å² and 132 atoms; the film is strained by +3.0% and −1.6% in the plane and −1.0% along its normal", "values": {"valence_offset_eV": -4.54, "conduction_offset_eV": 0.3, "work_of_separation_J_per_m2": 1.03, "shortest_distance_across_A": 2.38, "interface_dipole_eV": 1.3, "alignment": "straddling (type I), with the lower conduction edge in Sr₂Sn and the higher valence edge in Sr₂Sn"}, "standard_errors": {}, "definitions": {"valence_offset_eV": "The film's valence edge less the substrate's.", "conduction_offset_eV": "The film's conduction edge less the substrate's.", "work_of_separation_J_per_m2": "The energy to part the interface into two relaxed slabs, with the film still strained.", "shortest_distance_across_A": "The shortest distance between an atom of the substrate and one of the film.", "interface_dipole_eV": "How far joining raises the film's levels against the substrate's, from where a common vacuum level puts them."}, "search": ["the learned potential PET-MAD, with D3's dispersion, relaxed 32 placings of 2 pairs of endings, and has a work of separation of 1.17 J/m² for this one", "Sr₂Sn ends, before relaxing and in one cell of its face, in Sr, Sr at 1.1 Å, Sn₂ at 1.9 Å, Sr at 2.7 Å", "HfZrO₄ ends, before relaxing and in one cell of its face, in O, ZrO at 0.8 Å, HfO at 1.6 Å, O₂ at 2.5 Å (the cut goes through a plane of O₂, and leaves it partly filled, with O)", "HfZrO₄'s indices are on its ordered cell's axes, and its (001) is the (001) face of its parent baddeleyite"], "other_endings": ["in the same DFT with HfZrO₄ ending in O, HfO at 0.8 Å, ZrO at 1.5 Å, O₂ at 2.5 Å (the cut goes through a plane of O₂, and leaves it partly filled, with O), which ranks 0.08 J/m² behind: valence offset −4.73 eV, conduction offset +0.11 eV, dipole +1.18 eV and work of separation 0.97 J/m², with a bare ionisation energy of 8.27 eV for HfZrO₄ and O–Sr nearest across (its joined cell's furthest atom, of Sr, moved 0.73 Å)"], "bonding": "shortest distance across 2.38 Å (O–Sr, the film's atom first); contacts within 1.17 times their covalent radii and 0.7 Å of both atoms' shortest: O–Sr 7.4 per nm² at 2.38–2.77 Å, Zr–Sn 1.9 per nm² at 3.66 Å", "structure": {"cell_A": [[5.35, 0.0, 0.0], [0.0, 10.078, 0.0], [0.0, 0.0, 60.48]], "symbols": "Sr Sr Sn Sn Sr Sr Sr Sr Sn Sn Sr Sr Sr Sr Sn Sn Sr Sr Sr Sr Sn Sn Sr Sr Sr Sr Sn Sn Sr Sr Sr Sr Sn Sn Sr Sr O O Zr Hf O O O O Hf Zr O O O O Zr Hf O O O O Hf Zr O O O O Zr Hf O O O O Hf Zr O O O O Zr Hf O O O O Hf Zr O O O O Zr Hf O O O O Hf Zr O O O O Zr Hf O O O O Hf Zr O O O O Zr Hf O O O O Hf Zr O O O O Zr Hf O O O O Hf Zr O O", "substrate_atoms": 36, "positions_from_the_learned_potential_A": [[1.34, 8.2, 7.26], [1.34, 4.12, 7.75], [4.02, 6.24, 8.53], [1.34, 1.13, 8.98], [4.02, 9.5, 9.7], [4.02, 3.24, 10.67], [1.35, 6.86, 11.13], [1.34, 0.74, 12.29], [4.01, 9.0, 13.07], [1.34, 3.96, 13.09], [4.01, 5.78, 13.87], [4.01, 1.82, 15.0], [1.34, 8.25, 15.35], [1.34, 4.3, 16.48], [4.01, 6.12, 17.26], [1.34, 1.08, 17.28], [4.01, 9.33, 18.06], [4.01, 3.21, 19.19], [1.34, 6.86, 19.55], [1.34, 0.74, 20.68], [4.01, 9.0, 21.46], [1.34, 3.96, 21.48], [4.01, 5.78, 22.25], [4.01, 1.82, 23.38], [1.34, 8.25, 23.74], [1.34, 4.3, 24.87], [4.01, 6.12, 25.65], [1.34, 1.08, 25.67], [3.99, 9.32, 26.53], [4.04, 3.34, 27.7], [1.31, 6.79, 28.12], [1.3, 0.63, 29.02], [3.91, 8.97, 29.81], [1.42, 3.89, 29.97], [3.88, 6.08, 31.11], [4.09, 1.8, 31.34], [2.18, 2.19, 53.22], [4.78, 10.04, 52.81], [3.5, 3.4, 52.31], [0.9, 1.09, 52.04], [2.11, 4.59, 51.59], [5.12, 2.65, 51.15], [2.54, 2.25, 50.66], [0.24, 0.39, 50.05], [1.35, 3.71, 49.74], [4.03, 1.51, 49.38], [2.91, 4.86, 49.06], [5.16, 3.07, 48.41], [2.35, 2.6, 48.12], [4.6, 0.83, 47.38], [3.53, 4.13, 47.15], [0.87, 1.96, 46.75], [1.91, 0.22, 46.52], [5.06, 3.5, 45.76], [2.47, 3.0, 45.56], [0.28, 1.25, 44.8], [1.32, 4.54, 44.58], [4.0, 2.37, 44.17], [2.93, 0.63, 43.94], [5.16, 3.92, 43.18], [2.36, 3.43, 42.97], [4.59, 1.68, 42.2], [3.52, 10.02, 41.98], [0.86, 2.81, 41.58], [1.9, 1.07, 41.35], [5.05, 4.34, 40.59], [2.46, 3.85, 40.39], [0.26, 2.1, 39.63], [1.31, 0.35, 39.4], [3.99, 3.22, 39.0], [2.92, 1.48, 38.77], [5.16, 4.76, 38.01], [2.35, 4.27, 37.74], [4.58, 2.5, 37.03], [3.54, 0.77, 36.79], [0.83, 3.63, 36.45], [1.91, 1.87, 36.14], [5.04, 0.09, 35.42], [2.36, 4.67, 35.06], [0.16, 2.84, 34.51], [1.29, 1.21, 34.2], [3.99, 3.97, 33.99], [2.87, 2.26, 33.41], [5.35, 0.34, 32.9], [2.18, 7.23, 53.22], [4.78, 5.0, 52.81], [3.5, 8.44, 52.31], [0.9, 6.12, 52.04], [2.11, 9.63, 51.59], [5.12, 7.69, 51.15], [2.54, 7.29, 50.66], [0.24, 5.43, 50.05], [1.35, 8.75, 49.74], [4.03, 6.55, 49.38], [2.91, 9.9, 49.06], [5.16, 8.11, 48.41], [2.35, 7.64, 48.12], [4.6, 5.87, 47.38], [3.53, 9.17, 47.15], [0.87, 7.0, 46.75], [1.91, 5.26, 46.52], [5.06, 8.53, 45.76], [2.47, 8.04, 45.56], [0.28, 6.29, 44.8], [1.32, 9.58, 44.58], [4.0, 7.41, 44.17], [2.93, 5.67, 43.94], [5.16, 8.96, 43.18], [2.36, 8.47, 42.97], [4.59, 6.72, 42.2], [3.52, 4.98, 41.98], [0.86, 7.85, 41.58], [1.9, 6.11, 41.35], [5.05, 9.38, 40.59], [2.46, 8.89, 40.39], [0.26, 7.14, 39.63], [1.31, 5.39, 39.4], [3.99, 8.26, 39.0], [2.92, 6.52, 38.77], [5.14, 9.81, 37.98], [2.34, 9.31, 37.69], [4.6, 7.54, 37.03], [3.48, 5.85, 36.82], [0.8, 8.69, 36.39], [1.9, 6.96, 36.06], [4.99, 5.13, 35.51], [2.46, 9.68, 34.9], [0.08, 7.85, 34.42], [1.24, 6.25, 34.15], [4.02, 8.99, 33.66], [2.77, 7.19, 33.26], [5.16, 5.25, 32.97]], "relaxed_positions_A": [[1.34, 8.2, 7.26], [1.34, 4.12, 7.75], [4.02, 6.24, 8.53], [1.34, 1.13, 8.98], [4.02, 9.5, 9.7], [4.02, 3.24, 10.67], [1.35, 6.86, 11.13], [1.34, 0.74, 12.29], [4.01, 9.0, 13.07], [1.34, 3.96, 13.09], [4.01, 5.78, 13.87], [4.01, 1.82, 15.0], [1.34, 8.25, 15.35], [1.34, 4.3, 16.48], [4.01, 6.12, 17.26], [1.34, 1.08, 17.28], [4.01, 9.33, 18.06], [4.01, 3.21, 19.19], [1.34, 6.86, 19.55], [1.34, 0.74, 20.68], [4.01, 9.0, 21.46], [1.34, 3.96, 21.48], [4.01, 5.78, 22.25], [4.01, 1.82, 23.38], [1.34, 8.25, 23.74], [1.34, 4.3, 24.87], [4.01, 6.12, 25.65], [1.34, 1.08, 25.67], [4.0, 9.31, 26.53], [4.06, 3.28, 27.62], [1.36, 6.77, 28.09], [1.33, 0.6, 29.07], [3.92, 8.97, 29.89], [1.52, 3.86, 30.03], [3.95, 6.02, 31.02], [4.12, 1.86, 31.32], [2.15, 2.19, 53.11], [4.75, 10.05, 52.71], [3.47, 3.41, 52.2], [0.87, 1.09, 51.94], [2.08, 4.6, 51.49], [5.09, 2.65, 51.05], [2.52, 2.26, 50.56], [0.22, 0.39, 49.94], [1.33, 3.72, 49.63], [4.01, 1.52, 49.27], [2.88, 4.86, 48.96], [5.14, 3.08, 48.31], [2.33, 2.6, 48.01], [4.58, 0.83, 47.27], [3.51, 4.14, 47.05], [0.84, 1.97, 46.64], [1.88, 0.22, 46.41], [5.04, 3.5, 45.66], [2.45, 3.01, 45.45], [0.25, 1.25, 44.69], [1.29, 4.55, 44.47], [3.98, 2.38, 44.06], [2.91, 0.64, 43.84], [5.13, 3.92, 43.07], [2.33, 3.44, 42.87], [4.57, 1.68, 42.1], [3.49, 10.02, 41.88], [0.83, 2.81, 41.47], [1.87, 1.07, 41.24], [5.03, 4.35, 40.49], [2.44, 3.86, 40.28], [0.24, 2.1, 39.52], [1.28, 0.36, 39.3], [3.97, 3.22, 38.89], [2.89, 1.49, 38.67], [5.14, 4.76, 37.94], [2.33, 4.28, 37.67], [4.54, 2.52, 36.94], [3.49, 0.77, 36.66], [0.8, 3.63, 36.34], [1.85, 1.86, 36.11], [5.0, 0.1, 35.34], [2.32, 4.67, 35.01], [0.18, 2.87, 34.41], [1.26, 1.21, 34.11], [3.93, 3.98, 33.91], [2.92, 2.17, 33.44], [5.35, 0.36, 32.82], [2.15, 7.23, 53.11], [4.75, 5.01, 52.71], [3.47, 8.44, 52.2], [0.87, 6.13, 51.94], [2.08, 9.64, 51.49], [5.09, 7.69, 51.05], [2.52, 7.3, 50.56], [0.22, 5.43, 49.94], [1.33, 8.76, 49.63], [4.01, 6.56, 49.27], [2.88, 9.9, 48.96], [5.14, 8.12, 48.31], [2.33, 7.64, 48.01], [4.58, 5.87, 47.27], [3.51, 9.17, 47.05], [0.84, 7.0, 46.64], [1.88, 5.26, 46.41], [5.04, 8.54, 45.66], [2.45, 8.05, 45.45], [0.25, 6.29, 44.69], [1.29, 9.59, 44.47], [3.98, 7.41, 44.06], [2.91, 5.68, 43.84], [5.13, 8.96, 43.07], [2.33, 8.48, 42.87], [4.57, 6.72, 42.1], [3.49, 4.98, 41.88], [0.83, 7.85, 41.47], [1.87, 6.11, 41.24], [5.03, 9.39, 40.49], [2.44, 8.9, 40.28], [0.24, 7.14, 39.52], [1.28, 5.4, 39.3], [3.97, 8.26, 38.89], [2.89, 6.53, 38.67], [5.13, 9.81, 37.91], [2.32, 9.31, 37.63], [4.57, 7.56, 36.94], [3.45, 5.87, 36.7], [0.79, 8.7, 36.27], [1.86, 6.96, 35.99], [4.94, 5.13, 35.44], [2.42, 9.67, 34.87], [0.09, 7.87, 34.32], [1.24, 6.25, 34.03], [3.99, 8.98, 33.55], [2.79, 7.21, 33.23], [5.16, 5.27, 32.92]], "largest_force_eV_per_A": 0.044}, "notes_on_the_results": {"warnings": ["HfZrO₄'s bare levels, and so the dipole, are those of its partly filled plane, and may be far from a real surface's. So may the line-up, where the crystals hardly bond."]}, "run_times": ["structure search with the learned potential PET-MAD and D3 (132 atoms): 240 s on 16 vCPUs (AMD EPYC).", "r²SCAN+rVV10 potentials and edges of a bulk crystal in our DFT code, 2 runs (12 atoms): 5 to 6 s each on 16 vCPUs (AMD EPYC).", "HSE06 band edges of a bulk crystal in our DFT code, 2 runs (12 atoms): 9 to 15 s each on 16 vCPUs (AMD EPYC, Intel Xeon).", "r²SCAN+rVV10 relaxation of a slab in our DFT code, 5 runs (36 to 132 atoms): 44 to 737 s each on 16 vCPUs (AMD EPYC).", "r²SCAN+rVV10 single point of a slab in our DFT code, 5 runs (36 to 132 atoms): 24 to 197 s each on 16 vCPUs (AMD EPYC)."]}